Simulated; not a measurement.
{"formula": "Ra2SeS", "space_group": "R-3m", "property": "Bader charges", "method": {"name": "r²SCAN+rVV10, with Bader's analysis of the density", "program": "our DFT code", "known_error": "In our tests on over 100 crystals, our DFT code's and VASP's mean charges of an element differed by 0.01 e in the median, and by about 0.3 e at most, in perchlorates, where our DFT code's match a calculation with all the electrons."}, "notes": ["A Bader charge is not an oxidation state: in a salt it's usually smaller, and in an alloy it also counts how the atoms share the space.", "Our own script averages the atoms' charges, and gives any maximum of the density on a bond between two like atoms of a non-metal or metalloid to those atoms.", "The values leave out spin–orbit coupling.", "The remaining notes are on the crystal's structure and ground state.", "Nearly all the compounds of Ra from which the hull is built are copies of like elements' compounds, so a missing competing phase is likelier than usual.", "The gap in r²SCAN+rVV10 is typically 20 to 30% too narrow, by our tests.", "With spin–orbit coupling a gap in r²SCAN+rVV10 is usually too narrow, so it needn't be nearer the real one than the gap without."], "structure": {"cell": {"a": 4.732, "c": 23.197}, "sites": [["Ra", "6c", 0, 0, 0.2473], ["Se", "3a", 0, 0, 0], ["S", "3b", 0, 0, 0.5]], "relaxed_in": "r²SCAN+rVV10", "starting_structure": "a guess, made by putting other elements into another crystal's structure, with its cell estimated from like compounds, by learned potentials and a fit to DFT's volumes"}, "values": {"mean_charges_e": {"Ra": 1.48, "Se": -1.47, "S": -1.5}, "mean_basin_volumes_Å3": {"Ra": 32.9, "Se": 44.4, "S": 39.7}}, "ground_state": {"method": "r²SCAN+rVV10", "program": "our DFT code", "energy_above_hull_meV_per_atom": 4, "magnetic_order": "none"}, "run_times": {"this_property": ["Our DFT code, r²SCAN+rVV10 single point with Bader charges (4 atoms, 256 k-points): 7 s on 4 vCPUs (AMD EPYC)."]}}